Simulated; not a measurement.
{"material": "amorphous Ge₃₅Si₁₃Sb₁₁Se₂₉.₅Te₁₁.₅", "family": "chalcogenide glasses", "design": {"Ge": 35, "As": 0, "Sb": 11, "Si": 13, "Ga": 0, "chalcogens": {"Se": 72, "Te": 28}}, "nominal_atomic_percent": {"Ge": 35, "Si": 13, "Sb": 11, "Se": 29.52, "Te": 11.48}, "method": "One small cell of this glass, which a learned potential quenched from the melt. r²SCAN-D3 in the DFT code relaxed the atoms without spin, in a cell whose volume the potential had set, and HSE06 was run on the result. A gap lies between a cell's highest filled and lowest empty levels at Γ. The gap without tail states leaves about four orbitals per hundred atoms out of each band. The formation energy is from the elements' crystals, with no correction. The quench is many orders of magnitude faster than any real melt's, and the glass has no hydrogen or pores, so a deposited film may be denser or lighter. This composition may crystallise or unmix when it is really melted. In tests r²SCAN-D3 lowered the potential's resting cells by 20 to 75 meV/atom, so the potential's structures are approximate.", "check_against_measurements": "None of these values has been checked against measurements.", "atoms_in_the_cell": {"Ge": 27, "Sb": 8, "Se": 23, "Si": 10, "Te": 9}, "shows_crystalline_order": false, "formation_energy_ev_per_atom": -0.041, "r2scan_gap_ev": 0.634, "r2scan_gap_without_tail_states_ev": 1.154, "hse06_gap_ev": 0.857, "hse06_gap_without_tail_states_ev": 1.44, "relaxation": {"converged": true, "steps": 22, "energy_change_ev": -2.65, "largest_force_left_ev_per_angstrom": 0.027}, "structure_from_the_learned_potential": {"cubic_cell_side_angstrom": 13.102, "positions_angstrom": {"Ge": [[8.885, 7.237, 9.176], [7.722, 4.689, 5.89], [9.94, 5.625, 5.548], [0.331, 6.604, 12.437], [7.248, 11.545, 9.694], [11.185, 0.465, 11.747], [12.091, 2.832, 11.581], [6.967, 0.874, 12.236], [9.77, 11.434, 1.702], [4.185, 2.92, 3.784], [7.83, 2.219, 5.903], [6.061, 1.431, 4.342], [7.696, 9.333, 8.621], [12.996, 4.219, 0.291], [2.148, 1.706, 2.747], [4.683, 0.806, 10.961], [2.474, 8.443, 10.208], [6.405, 6.142, 4.334], [10.009, 1.854, 4.687], [11.457, 4.629, 2.285], [2.233, 1.257, 11.737], [10.189, 3.947, 10.578], [13.081, 11.255, 9.391], [9.389, 10.396, 7.11], [8.248, 2.392, 10.646], [10.709, 6.466, 7.683], [13.051, 12.606, 2.602]], "Sb": [[5.578, 8.286, 12.188], [7.554, 1.009, 8.441], [8.999, 6.128, 11.617], [12.742, 1.197, 7.649], [3.209, 9.951, 12.293], [4.059, 6.001, 13.094], [6.655, 4.526, 11.004], [5.138, 8.24, 9.286]], "Se": [[9.241, 3.977, 1.519], [11.683, 12.967, 4.804], [1.603, 5.832, 3.362], [4.785, 12.705, 5.213], [12.909, 8.972, 5.601], [2.272, 10.474, 3.816], [11.05, 0.669, 1.25], [2.033, 3.002, 0.554], [3.614, 0.12, 1.549], [10.966, 4.166, 8.353], [5.487, 10.159, 2.469], [1.21, 8.464, 0.793], [3.691, 3.898, 5.909], [11.95, 10.41, 2.156], [1.373, 5.897, 7.231], [8.236, 11.647, 5.382], [7.806, 7.761, 3.202], [2.213, 6.146, 10.916], [5.117, 1.889, 8.84], [7.919, 11.786, 11.965], [11.35, 7.057, 2.292], [11.936, 7.931, 10.978], [11.495, 3.862, 4.758]], "Si": [[2.723, 5.892, 5.364], [9.901, 7.432, 4.009], [0.234, 8.824, 9.386], [9.365, 1.866, 2.351], [10.642, 9.285, 5.32], [10.181, 11.272, 4.138], [4.056, 11.786, 3.251], [2.781, 7.232, 1.924], [3.816, 8.844, 3.314], [12.87, 7.544, 7.416]], "Te": [[0.978, 2.716, 9.846], [4.557, 11.422, 9.9], [1.588, 12.335, 7.674], [4.506, 7.74, 5.558], [0.456, 12.172, 11.928], [6.877, 5.607, 8.291], [7.177, 0.64, 2.005], [10.693, 12.334, 8.685], [5.546, 4.65, 2.335]]}}, "structure_relaxed_by_dft": {"cubic_cell_side_angstrom": 13.102, "positions_angstrom": {"Ge": [[8.643, 7.056, 9.303], [7.593, 4.73, 6.053], [9.842, 5.615, 5.628], [12.978, 7.041, 12.39], [7.347, 11.277, 9.636], [10.955, 0.41, 11.522], [12.14, 2.725, 11.861], [7.477, 0.404, 12.125], [9.467, 11.338, 1.86], [4.153, 3.026, 3.549], [7.756, 2.216, 6.033], [6.054, 1.584, 4.292], [7.296, 8.991, 8.433], [0.167, 4.26, 0.39], [2.108, 1.639, 2.703], [5.082, 0.943, 11.025], [2.487, 8.72, 10.051], [6.502, 5.905, 4.076], [9.836, 1.889, 4.631], [11.466, 4.453, 2.313], [2.365, 0.972, 11.603], [10.371, 3.997, 10.747], [0.216, 11.603, 9.262], [9.239, 10.029, 7.234], [8.536, 2.264, 10.909], [10.65, 6.514, 7.804], [12.741, 12.503, 2.534]], "Sb": [[5.498, 7.991, 11.959], [7.832, 0.88, 8.6], [9.065, 6.068, 11.786], [0.267, 1.792, 7.685], [3.367, 10.019, 12.231], [3.769, 5.861, 12.885], [6.816, 4.232, 11.621], [4.831, 7.597, 9.133]], "Se": [[9.156, 4.008, 1.673], [11.423, 13.07, 4.876], [1.67, 5.829, 3.262], [4.71, 12.857, 5.2], [12.707, 9.063, 5.515], [2.351, 10.395, 3.997], [10.749, 0.485, 1.231], [2.192, 2.685, 0.432], [3.557, 13.061, 1.589], [11.388, 4.379, 8.624], [5.516, 10.163, 2.469], [1.208, 8.651, 0.769], [3.698, 3.958, 5.799], [11.761, 10.37, 2.062], [1.297, 6.102, 7.182], [8.045, 11.637, 5.805], [7.82, 7.612, 2.969], [1.798, 6.529, 10.869], [5.428, 1.717, 8.652], [8.44, 11.273, 11.762], [11.441, 6.856, 2.382], [11.796, 8.774, 10.961], [11.428, 3.799, 4.795]], "Si": [[2.658, 5.917, 5.321], [9.855, 7.364, 3.956], [0.2, 9.15, 9.317], [9.211, 1.832, 2.299], [10.427, 9.307, 5.18], [9.787, 11.424, 4.316], [4.079, 11.755, 3.334], [2.722, 7.262, 1.747], [3.814, 8.83, 3.188], [12.753, 7.8, 7.411]], "Te": [[1.129, 2.922, 10.176], [4.704, 11.546, 10.065], [2.039, 12.743, 7.79], [4.611, 7.595, 5.303], [0.329, 12.235, 11.902], [6.936, 5.035, 8.721], [6.967, 0.79, 1.865], [11.263, 0.071, 8.561], [5.624, 4.646, 1.898]]}}, "run_times": ["a learned potential's quench at 0.5 K/ps in LAMMPS, 4 melts to a run, 4 runs (400 atoms): 5,866 to 6,718 s each on 4 vCPUs (AMD EPYC).", "a learned potential's quench of 6 small cells in LAMMPS (77 atoms): 241 s on 4 vCPUs (AMD EPYC).", "r²SCAN-D3 relaxation, 6 runs (77 to 83 atoms): 53 to 199 s each on 16 vCPUs (AMD EPYC).", "r²SCAN-D3 single point, 6 runs (77 to 83 atoms): 8 to 15 s each on 16 vCPUs (AMD EPYC, Intel Xeon).", "HSE06 single point, 6 runs (77 to 83 atoms): 25 to 82 s each on 16 vCPUs (AMD EPYC, Intel Xeon)."]}